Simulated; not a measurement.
{"property": "nucleation of a metal on a surface: a small cluster, flat against heaped", "metal": "Co", "atoms": 5, "substrate": "α-cristobalite SiO₂(101) with 4.9 NH₂ per nm²", "series": ["Co clusters on α-cristobalite SiO₂(101) with 4.9 NH₂ per nm², by the number of atoms", "Clusters of 5 atoms on α-cristobalite SiO₂(101) with 4.9 NH₂ per nm², by the metal", "Clusters of 5 Co atoms, by the substrate"], "slab": "The slab was cut from the bulk crystal, with two sheets of tetrahedra. Its lowest layers are held at the bulk's places, and their cut bonds are capped with H. Its top was annealed with the learned potential PET-MAD-S 1.6, and r²SCAN+rVV10 then chose among several forms. Its cell has 120 atoms. Its top sheet keeps the crystal's tilts. So a structure in which the slab's atoms have moved far can count some of that gain as binding.", "method": "Plane-wave PAW DFT, with a dipole correction, a 2×2 k-mesh and 0.03 eV of Gaussian smearing, from which the energies are extrapolated to none. r²SCAN+rVV10 (cutoff 570 eV) chose the structures. PBEsol (510 eV) and rev-vdW-DF2 (510 eV) relaxed those again wherever they give a value, with no wider search. All are on r²SCAN+rVV10's lattice. In the DFT code each final energy had a search for lower electronic states with collinear spins, which doesn't try every magnetic order. There is no spin–orbit, zero-point or thermal term, and no vibrations were calculated. The free atom is in each method's lowest state, which needn't be the real atom's.", "search": "The learned potentials PET-MAD-S v1.6.0 and PET-OMat-S v1.0.0 (with D3) and a third one relaxed 490 random, grown and altered starts, and any that split or came within 4.3 Å of its periodic image was dropped. r²SCAN+rVV10 at 450 eV on a 1×1 k-mesh shifted off Γ began to relax 18 of their low structures, and went on with 8, of which 2 had the full settings. A potential also chose some of the relaxations' steps, but every structure here ends on DFT's own forces (at most 0.06 eV/Å, or 0.08 in the other relaxed methods).", "definitions": "A cluster is heaped if an atom sits on top of others, or stands over 1.2 Å above one and clearly further from the slab, so an upright one counts. Any other is called flat, and can be tilted, puckered or even three-dimensional. Either may be a saddle. One under which a bond of the slab has parted counts apart, as reacted. Reactions, alloying and defects weren't searched for. But for their difference, the energies are of the lower of flat and heaped, and a positive binding is a gain.", "known_errors": "This method missed our own marks against measurements. In r²SCAN+rVV10, dimers' binding on metals had a median error of 47% (0.09 eV; always guessing the measured median gives 34%), too strong in 6 of 14, with the right sign in 10 of 11 changes over 0.1 eV. Lone atoms' binding, nearly all on metals, had a median error of 26% (0.53 eV; always guessing the measured median gives 15%), too strong in 21 of 26, with the right sign in 48 of 62 changes over 0.1 eV. Whether the flat cluster of six is the lower gave the observed wetting in 50 of 59 pairs, and wrongly said 'wets' in 9 and 'does not wet' in 0, while guessing that metals alone are wetted gets 50. No nitride, silica or passivated face was among these. A search of twice the effort from another seed, on 25 random pairs of this sort, ended over 0.1 eV lower for 8 of 129 structures and as much higher for 1 (by at most 1.2 eV, or 11% of that one's binding against free atoms). It found 6 forms that the first hadn't, and missed 3. With a denser mesh (and a metal one layer thicker) or a wider sheet, the binding per atom of 12 clusters of four against free atoms moved by at most 0.09 eV (2%). Heaped less flat moved by at most 0.11 eV (10% of its mean size), but for one case whose new search missed the lowest heap, by 2.0 eV.", "doubts": ["Some of these results are doubtful; see the notes after them."], "energies_eV": {"binding per atom, against lone adatoms": {"r²SCAN+rVV10": 1.04, "PBEsol": 0.98, "rev-vdW-DF2": 0.99}, "binding of the last atom, against a lone adatom": {"r²SCAN+rVV10": 1.58, "PBEsol": 1.5, "rev-vdW-DF2": 1.39}, "energy per atom over the bulk metal": {"r²SCAN+rVV10": 2.33, "PBEsol": 2.53, "rev-vdW-DF2": 2.34}, "binding per atom, against free atoms": {"r²SCAN+rVV10": 2.56, "PBEsol": 3.29, "rev-vdW-DF2": 2.83}, "binding against two clusters, of 3 and 2 atoms": {"r²SCAN+rVV10": 2.63, "PBEsol": 2.82, "rev-vdW-DF2": 2.57}}, "agreement_on_the_sign": {"binding per atom, against lone adatoms": "all 3 methods agree"}, "forms_not_found": {"flat": "Of the flat structures that r²SCAN+rVV10 followed, 6 became heaped."}, "structures_in_r²SCAN+rVV10": {"surface_cell_ang": [[12.86, 0.0], [-2.05, 12.69]], "heaped": {"shape": "three-dimensional", "raised_atoms": 2, "distances_between_neighbours_ang": [2.27, 2.29, 2.29, 2.34, 2.36, 2.38, 2.39, 2.4, 2.42], "each_atom's_nearest_in_the_slab_ang": ["H 3.03", "N 2.09", "N 4.23", "N 2.06", "N 2.13"], "heights_over_the_clean_slab's_highest_atom_but_H_ang": [2.21, 1.01, 2.85, 0.8, 0.99], "largest_move_of_a_slab_atom_but_H_ang": 0.57, "bader_charge_e": -0.06, "atoms'_Hirshfeld_moments_muB": [2.5, 1.9, 2.5, 1.9, 2.0], "moment_of_the_cell_muB": 11.0, "highest_filled_and_lowest_empty_level_on_the_mesh_from_the_vacuum_eV": [-3.22, -2.39], "binding_within_the_cluster_lifted_off_and_frozen_eV": 10.56, "binding_of_that_frozen_cluster_to_the_slab_eV": 2.25, "distance_to_its_periodic_image_ang": 9.5, "atoms_from_its_middle_ang": ["Co -0.54 1.66 0.64", "Co -1.25 -0.13 -0.56", "Co 0.25 -0.39 1.28", "Co 1.06 0.57 -0.77", "Co 0.49 -1.71 -0.58"], "nearest_slab_atoms_ang": ["N 2.43 1.60 -1.91", "N -3.02 -0.87 -1.39", "N 0.53 -3.70 -1.35", "H -2.86 -1.86 -1.23", "H 2.18 2.59 -1.78", "H -0.39 -4.07 -1.14", "H 3.36 1.48 -1.52", "H 1.23 -4.22 -0.82", "H -3.86 -0.60 -0.90", "O -1.61 0.56 -3.14", "Si -2.91 -0.38 -3.06", "H -1.16 3.99 -1.20", "Si 0.84 -3.47 -3.04", "Si 2.36 1.05 -3.57", "O 2.22 -2.66 -3.09", "O -0.44 -2.65 -3.58", "O 0.87 0.72 -4.08"]}}, "lone_adatom": {"binding_against_the_free_atom_eV": {"r²SCAN+rVV10": 1.52, "PBEsol": 2.31, "rev-vdW-DF2": 1.84}, "in_r²SCAN+rVV10": {"each_atom's_nearest_in_the_slab_ang": ["N 1.92, N 1.93"], "heights_over_the_clean_slab's_highest_atom_but_H_ang": [0.07], "largest_move_of_a_slab_atom_but_H_ang": 0.41, "bader_charge_e": 0.11, "atoms'_Hirshfeld_moments_muB": [1.2], "moment_of_the_cell_muB": 1.0, "highest_filled_and_lowest_empty_level_on_the_mesh_from_the_vacuum_eV": [-2.47, -0.98]}}, "free_atom's_unpaired_electrons": {"r²SCAN+rVV10": 3.0, "PBEsol": 3.0, "rev-vdW-DF2": 3.0, "HSE06+D3(BJ)": 3.0}, "bulk_metal_cohesive_energy_eV": {"r²SCAN+rVV10": 4.89, "PBEsol": 5.82, "rev-vdW-DF2": 5.17}, "fcc_Co_over_the_hcp_that_is_the_reference_eV": {"r²SCAN+rVV10": -0.04, "PBEsol": 0.02, "rev-vdW-DF2": 0.02}, "clean_slab_in_r²SCAN+rVV10": {"band_edges_from_the_vacuum_on_a_2x2_mesh_through_Gamma_eV": [-5.94, -0.5]}, "other_runs": "Those of the lone adatom, the clean slab and the other references are in this pair's record of two atoms, and each smaller cluster's in its own.", "notes_on_the_results": {"doubts": ["Under the flat cluster of 4, a slab atom over 4.5 Å away moved by 0.5 Å, so its energy may include a change of the surface itself.", "Under the heaped cluster of 4, a slab atom over 4.5 Å away moved by 1.5 Å, so its energy may include a change of the surface itself.", "Under the heaped cluster, a slab atom over 4.5 Å away moved by 1.0 Å, so its energy may include a change of the surface itself.", "With 2 and 4 Co a reacted structure lies lower in r²SCAN+rVV10, so the intact ones that the energies use are only metastable."]}, "run_times": ["relaxations with a learned potential, and not DFT, 4 runs (125 atoms): 1 to 40 s each on one shared H100.", "search for a cluster's structures on the learned potential PET-MAD-S v1.6.0 (125 atoms): 1,251 s on 8 vCPUs (Intel Xeon).", "search for a cluster's structures on the learned potential PET-OMat-S v1.0.0 (125 atoms): 1,020 s on 8 vCPUs (AMD EPYC).", "r²SCAN+rVV10 points of a first look at a cluster (first steps chosen on PET-MAD-S v1.6.0, corrected to them), in the DFT code, 5 runs (125 atoms): 220 to 356 s each on 8 vCPUs (AMD EPYC 9755, Intel Xeon).", "r²SCAN+rVV10 points of a first look at a cluster (first steps chosen on PET-OMat-S v1.0.0, corrected to them), in the DFT code, 6 runs (125 atoms): 369 to 581 s each on 8 vCPUs (AMD EPYC 9755, Intel Xeon).", "r²SCAN+rVV10 points of a first look at a cluster, in the DFT code, 7 runs (125 atoms): 297 to 884 s each on 8 vCPUs (AMD EPYC, AMD EPYC 9755, Intel Xeon).", "r²SCAN+rVV10 points that relax a cluster (first steps chosen on PET-MAD-S v1.6.0, corrected to them), in the DFT code, 2 runs (125 atoms): 1,249 to 1,546 s each on 8 vCPUs (AMD EPYC, Intel Xeon).", "r²SCAN+rVV10 points that relax a cluster (first steps chosen on PET-OMat-S v1.0.0, corrected to them), in the DFT code, 2 runs (125 atoms): 2,853 to 6,311 s each on 8 vCPUs (AMD EPYC, Intel Xeon).", "r²SCAN+rVV10 points that relax a cluster, in the DFT code, 4 runs (125 atoms): 396 to 704 s each on 8 vCPUs (AMD EPYC).", "r²SCAN+rVV10 points that relax a cluster, with the search for lower states, in the DFT code, 2 runs (125 atoms): 1,709 to 2,729 s each on 16 vCPUs (Intel Xeon).", "PBEsol points that relax a cluster, with the search for lower states, in the DFT code (125 atoms): 790 s on 16 vCPUs (AMD EPYC).", "rev-vdW-DF2 points that relax a cluster, with the search for lower states, in the DFT code (125 atoms): 549 s on 16 vCPUs (AMD EPYC).", "r²SCAN+rVV10 single points of a cluster lifted off its slab, with the search for lower states, in the DFT code (5 atoms): 1,440 s on 8 vCPUs (Intel Xeon)."]}